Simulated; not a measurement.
{"series": "The size of Bi on a site of Al in crystals with a gap, at the charge 0", "what_changes": "the host", "about": "These values are gathered from the members' own records, and the series may have further members that aren't given here. A pair of members is compared in the methods that have both. The methods disagree on it if two put it in opposite orders, each by more than any stated margin, and it's otherwise too close to tell if one is within that margin. Signs are counted likewise. A percentage is null where the mean size is within the margin. Agreement between methods doesn't show that they're right.", "quantities": [{"quantity": "the relaxation volume, in Å³", "methods_and_checks": ["Plane-wave PAW DFT, from supercells' stresses, with each method on its own lattice. Against measurements, and as a share of their mean size, HSE06 missed the volumes of 12 dopants in Si, Ge, GaAs and diamond by 20% on average, the pressure shifts of 16 levels in Si, Ge, GaAs and InP by 19%, and the traceless dipoles of 6 defects in Si and diamond by 26%, with every clear sign right. Most of those levels' shifts are largely the band's own. No other host was checked, and so no oxide or nitride."], "members": [{"member": "rhombohedral LaAlO3", "HSE06": 31.1, "DD-r²SCAN": 30.8, "r²SCAN": 31.5}, {"member": "α-Al2O3", "HSE06": 16.8, "DD-r²SCAN": 16.4, "r²SCAN": 17.1}], "agreement": {"margin": 0.7, "all methods": {"on_each_member's_sign": {"agree": 2, "disagree": 0}, "on_each_pair's_order": {"agree": 1, "disagree": 0}}, "DD-r²SCAN against HSE06": {"on_each_member's_sign": {"agree": 2, "disagree": 0}, "on_each_pair's_order": {"agree": 1, "disagree": 0}, "mean_difference": -0.35, "mean_absolute_difference_as_percent_of_the_mean_size": 1.5, "mean_absolute_difference_in_changes_between_members_as_percent_of_their_mean_size": 0.7}, "r²SCAN against HSE06": {"on_each_member's_sign": {"agree": 2, "disagree": 0}, "on_each_pair's_order": {"agree": 1, "disagree": 0}, "mean_difference": 0.35, "mean_absolute_difference_as_percent_of_the_mean_size": 1.5, "mean_absolute_difference_in_changes_between_members_as_percent_of_their_mean_size": 0.7}}}]}